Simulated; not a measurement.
{"series": "Pairs of Ga on a site of Al with a defect on a site of O in α-Al2O3, at the charge -1", "what_changes": "the partner", "about": "These values are gathered from the members' own records, and the series may have further members that aren't given here. A pair of members is compared in the methods that have both. The methods disagree on it if two put it in opposite orders, each by more than any stated margin, and it's otherwise too close to tell if one is within that margin. Signs are counted likewise. A percentage is null where the mean size is within the margin. Agreement between methods doesn't show that they're right.", "quantities": [{"quantity": "the relaxation volume with the Fermi level tied to the valence band's edge, in Å³", "methods_and_checks": ["Plane-wave PAW DFT, from supercells' stresses, with each method on its own lattice. Against measurements, and as a share of their mean size, HSE06 missed the volumes of 12 dopants in Si, Ge, GaAs and diamond by 20% on average, the pressure shifts of 16 levels in Si, Ge, GaAs and InP by 19%, and the traceless dipoles of 6 defects in Si and diamond by 26%, with every clear sign right. Most of those levels' shifts are largely the band's own. No other host was checked, and so no oxide or nitride."], "members": [{"member": "C on a site of O", "HSE06": 9.7, "DD-r²SCAN": 9.4, "r²SCAN": 9.6}, {"member": "Cl on a site of O", "HSE06": 24.8, "DD-r²SCAN": 24.4, "r²SCAN": 24.8}, {"member": "F on a site of O", "HSE06": 14.4, "DD-r²SCAN": 13.8, "r²SCAN": 14.2}, {"member": "N on a site of O", "HSE06": 6.1, "DD-r²SCAN": 5.9, "r²SCAN": 6.0}, {"member": "a vacancy of O", "HSE06": 6.3, "DD-r²SCAN": 5.8, "r²SCAN": 6.1}], "agreement": {"margin": 0.7, "all methods": {"on_each_member's_sign": {"agree": 5, "disagree": 0}, "on_each_pair's_order": {"agree": 9, "disagree": 0, "too_close_to_tell": 1}}, "DD-r²SCAN against HSE06": {"on_each_member's_sign": {"agree": 5, "disagree": 0}, "on_each_pair's_order": {"agree": 9, "disagree": 0, "too_close_to_tell": 1}, "mean_difference": -0.4, "mean_absolute_difference_as_percent_of_the_mean_size": 3.3, "mean_absolute_difference_in_changes_between_members_as_percent_of_their_mean_size": 2.2}, "r²SCAN against HSE06": {"on_each_member's_sign": {"agree": 5, "disagree": 0}, "on_each_pair's_order": {"agree": 9, "disagree": 0, "too_close_to_tell": 1}, "mean_difference": -0.12, "mean_absolute_difference_as_percent_of_the_mean_size": 1.0, "mean_absolute_difference_in_changes_between_members_as_percent_of_their_mean_size": 1.1}}}]}